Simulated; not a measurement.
{"reaction": "CoCp(CO) + CH3CH2I → Co(C2H5)CpI(CO)", "what": "Oxidative addition in the gas: the metal inserts into the C–I bond of CH3CH2I.", "abbreviations": {"Cp": "cyclopentadienyl, C5H5"}, "about": "One reaction of two uncharged molecules in the gas. The first is a precursor for atomic layer or chemical vapour deposition, a fragment of one or the product of its earlier exchanges, and the other a co-reactant, etchant, by-product or radical that it may meet. Such reactions run where doses overlap, and are only analogues of those on a surface. The reaction was listed by rule, so the same pair may react faster in another way, and its molecules may never have been made. Each is taken as a monomer, though some, such as BH3 and many of Al's, dimerise. Formulas show which atoms are joined, and no multiple bonds.", "method": {"program": "PySCF 2.15.1, in Gaussian basis sets with density fitting. Elements beyond Kr have scalar-relativistic core potentials, and lighter ones no relativity.", "search": "The learned potential OrbMol-v2 searched each molecule's shapes, conformers and spins. It sought the path from random guesses with the bonds half made, and by drawing the free molecules together, and followed each saddle down on both sides. Isomers of one complex are taken to interconvert freely.", "structures": "The lowest few forms of each molecule and the lowest path's saddles were relaxed in ωB97X-D3(BJ), in def2-TZVP with def2-SVP on C and H. So were that path's intermediates, and the reactants' complex and the deepest one where the potential binds them by over 34 kJ/mol, in one whole spin. That functional also gave the harmonic vibrations (by finite differences), the dipoles, the Mayer bond orders and the Hirshfeld charges, whose free atoms are spherical, spin-restricted Hartree–Fock ones.", "energies": "Single points on those structures in def2-TZVPD, with no counterpoise correction. ωB97M-V is the main method, and each molecule has the spin that is lowest in it. Open shells are unrestricted, and so is a singlet saddle, pair's complex or molecule with a partly filled d shell, where ωB97X-D3(BJ) finds that lower. Those states were tested for stability only in that functional, from which the others start. The d⁰ molecules of Cr, Ru and Os were tested too, unless a doubt says otherwise, but are taken as open shells only where all four functionals prefer that by 8 kJ/mol or more, since exact exchange favours it. Other singlet molecules are restricted and untested. r²SCAN has no exact exchange, and usually puts barriers too low. Spin–orbit coupling is left out, but for the levels of free O, OH and halogen atoms, which are from separate first-order PBE0 runs in our DFT code.", "thermal_terms": "Ideal gases at 1 bar, of rigid rotors with unscaled harmonic vibrations, each in one conformer. The entropy of modes under about 100 cm⁻¹ is damped by Grimme's formula. All the methods share these terms.", "rates": "Transition-state theory from the free reactants over each saddle, with Eckart's tunnelling. That is in series with their meeting, as hard spheres 5 Å across, and with the products' parting, by detailed balance with such a meeting (or for a single product, with its falling apart at kT/h). They're forward rates, in the limit of high pressure, with any complex in a steady state. An error of 10 kJ/mol changes one eightfold at 300 °C. The shared entropies' error can be tenfold too, and isn't in the spread."}, "known_errors": ["Against measurements on small molecules, ωB97M-V missed three of our five marks. Its reaction enthalpies are off by 7 kJ/mol on average (8%) in 27 cases with no transition metal, which passed, and by 20 (24%) in 14 with one, which missed. Its 16 rates of abstraction are off threefold on average, which passed. Its 12 other rates are off twentyfold, and their changes between like cases by 106%, which missed. The worst are its only two of transition metals: Ti(NMe2)4 with NH3 is ten million times too slow, for no known reason, and Fe(CO)4 with H2, which changes spin, 20,000 times too fast. Its 20 activation energies are off by 7 kJ/mol (42%), which missed. In that order CCSD(T), which lacks that Ti case, is off by 6%, 16%, elevenfold, eightfold and 21%. Four more cases have no calculated rate. Nearly all the rates are of silanes and germanes, and none is of Mo, W, Ru, Rh or Ir, nor of an exchange between centres, a silylation, an addition to an oxo or a transfer of O.", "In 47 random cases with a rate, most of them small, a separate search from other random starts gave one over ten times higher in 1 (2%), by 300,000 times, and over ten times lower in 2.", "DFT refines only the potential's lowest saddle for a stage, unless that fails. "], "molecules": {"CoCp(CO)": {"spin": "triplet", "charges_e": ["Co +0.15"], "dipole_D": 1.0, "symmetry_number": 1}, "CH3CH2I": {"spin": "singlet", "reacting_bonds": ["C–I 2.13 Å, order 1.03"], "charges_e": ["C -0.08"], "dipole_D": 1.91, "symmetry_number": 1}, "Co(C2H5)CpI(CO)": {"spin": "singlet", "reacting_bonds": ["Co–C 1.99 Å, order 0.93", "Co–I 2.51 Å, order 0.98"], "charges_e": ["Co +0.07"], "dipole_D": 5.07, "symmetry_number": 1}}, "the_parted_bond_in_the_product": "C–I 3.23 Å, order 0.00", "reaction_enthalpy_at_298_K_kJ_mol": {"ωB97M-V": -71.6, "PW6B95-D3(BJ)": -68.2, "PBE0-D3(BJ)": -68.5, "r²SCAN-D4": -123.9, "range": "55.7 kJ/mol, 67% of their mean size", "signs": "agree"}, "of_which_zero_point_kJ_mol": 9.5, "reaction_entropy_at_298_K_J_mol_K": -199.1, "ωB97M-V_reaction_free_energy_at_1_bar_kJ_mol": {"100 °C": 3.0, "200 °C": 23.2, "300 °C": 43.2, "400 °C": 63.1}, "paths": [{"whole_spin": "singlet", "tries": 176, "path": "The lowest found. A lower one may exist.", "stages": [{"saddle_between": "the reactants' complex and the product, by descents in DFT", "imaginary_mode_cm-1": "674i", "enthalpy_over_the_free_reactants_at_298_K_kJ_mol": {"ωB97M-V": 86.4, "PW6B95-D3(BJ)": 71.2, "PBE0-D3(BJ)": 73.3, "r²SCAN-D4": 27.0, "range": "59.4 kJ/mol, 92% of their mean size", "signs": "agree"}, "of_which_zero_point_kJ_mol": -0.7, "entropy_at_298_K_J_mol_K": -187.0, "parting": ["C–I 2.41 Å, order 0.63"], "forming": ["Co–C 2.40 Å, order 0.35", "Co–I 2.52 Å, order 0.66"], "charge_on_the_first_reactants_atoms_e": -0.07, "spin_on_them": -0.23, "structure_Å": "Co 0.00 0.00 0.00; C -1.02 -1.93 0.08; H -2.01 -2.11 -0.34; C 0.22 -2.03 -0.61; H 0.35 -2.35 -1.65; C 1.28 -1.73 0.30; H 2.34 -1.73 0.06; C 0.69 -1.34 1.52; H 1.22 -1.02 2.42; C -0.74 -1.45 1.38; H -1.47 -1.24 2.16; C 0.00 1.50 0.97; O 0.04 2.42 1.64; C -1.86 -0.01 -2.90; H -1.53 -1.05 -2.79; H -1.48 0.37 -3.86; H -2.97 -0.01 -2.94; C -1.42 0.84 -1.74; H -1.86 0.52 -0.79; H -1.59 1.91 -1.87; I 0.96 1.07 -2.07"}]}, {"whole_spin": "triplet", "tries": 176, "path": "The lowest found. A lower one may exist.", "stages": [{"saddle_between": "the reactants' complex and the product, by descents in DFT", "imaginary_mode_cm-1": "354i", "enthalpy_over_the_free_reactants_at_298_K_kJ_mol": {"ωB97M-V": 55.7, "PW6B95-D3(BJ)": 49.2, "PBE0-D3(BJ)": 49.9, "r²SCAN-D4": 23.6, "range": "32.1 kJ/mol, 72% of their mean size", "signs": "agree"}, "of_which_zero_point_kJ_mol": -5.4, "entropy_at_298_K_J_mol_K": -167.8, "parting": ["C–I 2.49 Å, order 0.51"], "forming": ["Co–C 2.02 Å, order 0.63", "Co–I 2.61 Å, order 0.67"], "other_bonds_between_the_two": ["Co–H 1.79 Å, order 0.23"], "charge_on_the_first_reactants_atoms_e": -0.03, "spin_on_them": 2.08, "structure_Å": "Co 0.00 0.00 0.00; C 0.19 -1.69 1.51; H -0.19 -1.60 2.53; C -0.51 -2.21 0.39; H -1.54 -2.56 0.39; C 0.35 -2.16 -0.74; H 0.10 -2.47 -1.75; C 1.60 -1.63 -0.31; H 2.48 -1.48 -0.94; C 1.50 -1.32 1.07; H 2.30 -0.92 1.70; C 1.14 1.29 -0.90; O 1.87 1.90 -1.51; C -2.64 0.45 1.62; H -2.51 -0.63 1.74; H -3.62 0.64 1.16; H -2.64 0.91 2.62; C -1.53 1.06 0.80; H -0.53 1.04 1.36; H -1.71 2.11 0.55; I -2.02 0.47 -1.57"}], "lowest_complexes_found": [{"what": "the reactants' complex", "enthalpy_over_the_free_reactants_at_298_K_kJ_mol": {"ωB97M-V": -30.9, "PW6B95-D3(BJ)": -29.8, "PBE0-D3(BJ)": -32.7, "r²SCAN-D4": -34.7, "range": "4.9 kJ/mol, 15% of their mean size", "signs": "agree"}, "entropy_at_298_K_J_mol_K": -154.1, "parting": ["C–I 2.13 Å, order 1.02"], "forming": ["Co–C 3.75 Å, order 0.00", "Co–I 2.71 Å, order 0.37"], "charge_on_the_first_reactants_atoms_e": -0.21, "spin_on_them": 1.92}]}], "rates": {"whole_spin": "triplet", "°C": [100, 200, 300, 400], "log10_rate_constant_cm3_per_molecule_and_s": {"ωB97M-V": [-23.0, -21.2, -20.0, -19.2], "PW6B95-D3(BJ)": [-22.1, -20.5, -19.5, -18.7], "PBE0-D3(BJ)": [-22.2, -20.6, -19.5, -18.7], "r²SCAN-D4": [-18.5, -17.7, -17.1, -16.7], "range": [4.5, 3.5, 2.9, 2.5]}, "ωB97M-V_log10_chance_per_collision": [-13.4, -11.7, -10.5, -9.7], "ωB97M-V_limited_at_300_°C_by": "a saddle", "ωB97M-V_tunnelling_factor_at_the_highest_saddle": [1.1, 1.1, 1.0, 1.0]}, "doubts": ["A single product has to lose its energy in collisions, so at a reactor's low pressure the rate can be far lower, or the product may fall apart in another way.", "Only side-on paths were sought, and none by attack on the carbon's back or by radicals.", "Some of these results are doubtful; see the notes after them."], "notes_on_the_results": {"doubts": ["The singlet saddle mixes spins (⟨S²⟩ is 0.51 in ωB97M-V, for 0), so one determinant describes it poorly, and nothing was projected out.", "The rate is the triplet path's, which the products in their lowest spins can reach only by a change of spin. That crossing wasn't calculated, and can make it far slower, unless they can first form in that spin at little cost."]}, "run_times": ["search over shapes, conformers and spins, with the learned potential OrbMol-v2, 3 runs (8 to 21 atoms): 19 to 168 s each on 4 vCPUs (AMD EPYC, Intel Xeon).", "ωB97X-D3(BJ) relaxations and vibrations, and single points in four functionals, in PySCF (13 atoms): 1,400 s on 8 vCPUs (AMD EPYC).", "ωB97X-D3(BJ) relaxations and vibrations, and single points in four functionals, in PySCF (8 atoms): 100 s on 4 vCPUs (AMD EPYC).", "ωB97X-D3(BJ) relaxations and vibrations, and single points in four functionals, in PySCF (21 atoms): 4,030 s on 16 vCPUs (AMD EPYC).", "search for a reaction's path, with the learned potential OrbMol-v2, 4 runs (21 atoms): 514 to 874 s each on 16 vCPUs (AMD EPYC, Intel Xeon).", "ωB97X-D3(BJ) saddle search and vibrations, and single points in four functionals, in PySCF, 2 runs (21 atoms): 10,628 to 11,468 s each on 8 vCPUs (AMD EPYC, Intel Xeon).", "ωB97X-D3(BJ) relaxation of a complex, its vibrations, and single points in four functionals, in PySCF (21 atoms): 5,906 s on 8 vCPUs (AMD EPYC)."]}